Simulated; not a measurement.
{"series": "The 180° wall on (010), with the tetragonal pattern kept and the polar layers in register, moving so that each oxygen stays within its own tetrahedron of cations, in bulk HfO₂ that is strained across its polar axis", "what_changes": "the strain along a", "about": "These values are gathered from the members' own records, and the series may have further members that aren't given here. A pair of members is compared in the methods that have both. The methods disagree on it if two put it in opposite orders, each by more than any stated margin, and it's otherwise too close to tell if one is within that margin. Signs are counted likewise. A percentage is null where the mean size is within the margin. Agreement between methods doesn't show that they're right.", "quantities": [{"quantity": "the wall's energy, in mJ/m²", "methods_and_checks": ["Plane-wave PAW DFT at 0 K in the DFT code. r²SCAN+rVV10, r²SCAN and PBEsol each have their own structures, and the LDA and HSE06 are single points on the first's, scaled to their own lattices. No directly measured wall energy was found to check these against."], "members": [{"member": "−3%", "r²SCAN+rVV10": 453.6, "r²SCAN": 438.2, "PBEsol": 411.0, "LDA": 402.0, "HSE06": 411.4}, {"member": "−1.5%", "r²SCAN+rVV10": 445.1, "r²SCAN": 416.1, "PBEsol": 415.6, "LDA": 453.9, "HSE06": 401.1}, {"member": "0%", "r²SCAN+rVV10": 420.1, "r²SCAN": 387.0, "PBEsol": 394.3, "LDA": 440.4, "HSE06": 372.8}, {"member": "+3%", "r²SCAN+rVV10": 327.2, "r²SCAN": 278.5, "PBEsol": 298.7, "LDA": 372.4, "HSE06": 258.9}], "agreement": {"margin": 2.0, "all methods": {"on_each_member's_sign": {"agree": 4, "disagree": 0}, "on_each_pair's_order": {"agree": 4, "disagree": 2}}, "r²SCAN against r²SCAN+rVV10": {"on_each_member's_sign": {"agree": 4, "disagree": 0}, "on_each_pair's_order": {"agree": 6, "disagree": 0}, "mean_difference": -31.6, "mean_absolute_difference_as_percent_of_the_mean_size": 7.7, "mean_absolute_difference_in_changes_between_members_as_percent_of_their_mean_size": 25.7}, "PBEsol against r²SCAN+rVV10": {"on_each_member's_sign": {"agree": 4, "disagree": 0}, "on_each_pair's_order": {"agree": 5, "disagree": 1}, "mean_difference": -31.6, "mean_absolute_difference_as_percent_of_the_mean_size": 7.7, "mean_absolute_difference_in_changes_between_members_as_percent_of_their_mean_size": 12.7}, "LDA against r²SCAN+rVV10": {"on_each_member's_sign": {"agree": 4, "disagree": 0}, "on_each_pair's_order": {"agree": 4, "disagree": 2}, "mean_difference": 5.67, "mean_absolute_difference_as_percent_of_the_mean_size": 7.6, "mean_absolute_difference_in_changes_between_members_as_percent_of_their_mean_size": 74.7}, "HSE06 against r²SCAN+rVV10": {"on_each_member's_sign": {"agree": 4, "disagree": 0}, "on_each_pair's_order": {"agree": 6, "disagree": 0}, "mean_difference": -50.5, "mean_absolute_difference_as_percent_of_the_mean_size": 12.3, "mean_absolute_difference_in_changes_between_members_as_percent_of_their_mean_size": 20.2}}}, {"quantity": "the barrier to one step of the whole wall, in mJ/m²", "methods_and_checks": ["Plane-wave PAW DFT at 0 K in the DFT code. r²SCAN+rVV10, r²SCAN and PBEsol each have their own structures, and the LDA and HSE06 are single points on the first's, scaled to their own lattices. These barriers are for a periodic cell, and none has been checked against a measurement. In AlN eight defects' effects on one changed by 100% of their mean size, on average, in a cell of twice the area."], "members": [{"member": "−3%", "note": "The LDA's value may leave out a well halfway through the step.", "r²SCAN+rVV10": 41.4, "r²SCAN": 38.7, "PBEsol": 44.0, "LDA": 69.1, "HSE06": 36.4}, {"member": "−1.5%", "note": "The LDA's value may leave out a well halfway through the step.", "r²SCAN+rVV10": 55.0, "r²SCAN": 61.9, "PBEsol": 47.2, "LDA": 33.7, "HSE06": 48.6}, {"member": "0%", "note": "The LDA's value may leave out a well halfway through the step.", "r²SCAN+rVV10": 80.1, "r²SCAN": 85.9, "PBEsol": 71.2, "LDA": 60.1, "HSE06": 73.2}, {"member": "+3%", "note": "A slid wall can step more cheaply by first undoing its slide. The LDA's value may leave out a well halfway through the step.", "r²SCAN+rVV10": 127.3, "r²SCAN": 125.8, "PBEsol": 129.4, "LDA": 130.1, "HSE06": 129.2}], "agreement": {"margin": 2.0, "all methods": {"on_each_member's_sign": {"agree": 4, "disagree": 0}, "on_each_pair's_order": {"agree": 4, "disagree": 2}}, "r²SCAN against r²SCAN+rVV10": {"on_each_member's_sign": {"agree": 4, "disagree": 0}, "on_each_pair's_order": {"agree": 6, "disagree": 0}, "mean_difference": 2.13, "mean_absolute_difference_as_percent_of_the_mean_size": 5.6, "mean_absolute_difference_in_changes_between_members_as_percent_of_their_mean_size": 12.8}, "PBEsol against r²SCAN+rVV10": {"on_each_member's_sign": {"agree": 4, "disagree": 0}, "on_each_pair's_order": {"agree": 6, "disagree": 0}, "mean_difference": -3.0, "mean_absolute_difference_as_percent_of_the_mean_size": 7.0, "mean_absolute_difference_in_changes_between_members_as_percent_of_their_mean_size": 15.7}, "LDA against r²SCAN+rVV10": {"on_each_member's_sign": {"agree": 4, "disagree": 0}, "on_each_pair's_order": {"agree": 4, "disagree": 2}, "mean_difference": -2.7, "mean_absolute_difference_as_percent_of_the_mean_size": 23.6, "mean_absolute_difference_in_changes_between_members_as_percent_of_their_mean_size": 60.0}, "HSE06 against r²SCAN+rVV10": {"on_each_member's_sign": {"agree": 4, "disagree": 0}, "on_each_pair's_order": {"agree": 6, "disagree": 0}, "mean_difference": -4.1, "mean_absolute_difference_as_percent_of_the_mean_size": 6.6, "mean_absolute_difference_in_changes_between_members_as_percent_of_their_mean_size": 9.8}}}]}